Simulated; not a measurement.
{"series": "Core-level shifts of the host's atoms around a guest on a site of P in zinc-blende InP", "what_changes": "the guest and the charge, and with them at times the shape or the kind of site", "about": "These values are gathered from the members' own records, and the series may have further members that aren't given here. A pair of members is compared in the methods that have both. The methods disagree on it if two put it in opposite orders, each by more than any stated margin, and it's otherwise too close to tell if one is within that margin. Signs are counted likewise. A percentage is null where the mean size is within the margin. Agreement between methods doesn't show that they're right.", "quantities": [{"quantity": "the In 3d shift of the defect's own In, or else of the one whose bonds it changes most, or if our count of bonds finds none, of the one within 5.5 Å that has the largest initial-state shift, against its own site in the perfect crystal (or, if it's on none, the mean of the sites), in eV", "methods_and_checks": ["Each is a ΔSCF shift in VASP, with a whole core hole, on r²SCAN's structure in a cell of 216 sites, and is positive for a higher binding energy. A small v is a vacancy. This method missed its lab check: r²SCAN's shifts of hosts' atoms were a mean 56% off those measured for the same bonds at surfaces, at interfaces and in films, mostly too large at charged defects and too small at neutral ones, and its shifts of guests were 89% off. That of Si–H in silicon had the wrong sign, and no metal's line was checked. With one k-point, atoms that should be alike beside a deep defect in silicon can differ in their places and shifts, and the most shifted of them is the one given. This host's narrow gap probably gives it the same error."], "members": [{"member": "C_P(-1)", "note": "The In is on or near a site of its own, 2.2 Å from the nearest part of the defect, and has 1 C at 2.23 Å and 3 P at 2.61 Å.", "r²SCAN": -0.48, "HSE06": -0.49, "PBEsol": -0.44}, {"member": "Cl_P(+2)", "note": "The In is on or near a site of its own, 2.9 Å from the nearest part of the defect, and has 3 P at 2.51 Å and 1 Cl at 2.87 Å.", "r²SCAN": 1.03, "HSE06": 1.06, "PBEsol": 0.92}, {"member": "Ga_P(+4)", "note": "The In is on or near a site of its own, 3.0 Å from the nearest part of the defect, and has 3 P at 2.49 to 2.55 Å and 1 Ga at 3.07 Å. With the hole the far atoms feel only part of the charge that they do of a hole in the perfect crystal (65% in PBEsol). So some charge may have fallen towards that hole, or another final state may lie close by, and this shift is less sure.", "r²SCAN": 1.34, "HSE06": 1.44, "PBEsol": 1.23}, {"member": "Ga_P(-2)", "note": "The In is on or near a site of its own, 2.5 Å from the nearest part of the defect, and has 1 Ga at 2.50 Å and 3 P at 2.60 Å.", "r²SCAN": -1.17, "HSE06": -1.2, "PBEsol": -1.07}, {"member": "Ge_P(-1)", "note": "The In is on or near a site of its own, 2.5 Å from the nearest part of the defect, and has 1 Ge at 2.55 Å and 3 P at 2.58 Å.", "r²SCAN": -0.61, "HSE06": -0.63, "PBEsol": -0.56}, {"member": "N_P(0)", "note": "The In is on or near a site of its own, 2.2 Å from the nearest part of the defect, and has 1 N at 2.25 Å and 3 P at 2.59 Å.", "r²SCAN": 0.13, "HSE06": 0.15, "PBEsol": 0.11}, {"member": "O_P(+1)", "note": "The In is on or near a site of its own, 2.3 Å from the nearest part of the defect, and has 1 O at 2.34 Å and 3 P at 2.57 Å.", "r²SCAN": 0.68, "HSE06": 0.72, "PBEsol": 0.58}, {"member": "S_P(+1)", "note": "The In is on or near a site of its own, 2.6 Å from the nearest part of the defect, and has 3 P at 2.54 Å and 1 S at 2.65 Å.", "r²SCAN": 0.58, "HSE06": 0.6, "PBEsol": 0.52}, {"member": "Se_P(+1)", "note": "The In is on or near a site of its own, 2.7 Å from the nearest part of the defect, and has 3 P at 2.53 Å and 1 Se at 2.72 Å.", "r²SCAN": 0.54, "HSE06": 0.55, "PBEsol": 0.48}, {"member": "Si_P(-1)", "note": "The In is on or near a site of its own, 2.5 Å from the nearest part of the defect, and has 1 Si at 2.53 Å and 3 P at 2.58 Å.", "r²SCAN": -0.62, "HSE06": -0.63, "PBEsol": -0.57}], "agreement": {"margin": 0.1, "all methods": {"on_each_member's_sign": {"agree": 10, "disagree": 0}, "on_each_pair's_order": {"agree": 41, "disagree": 0, "too_close_to_tell": 4}}, "HSE06 against r²SCAN": {"on_each_member's_sign": {"agree": 10, "disagree": 0}, "on_each_pair's_order": {"agree": 42, "disagree": 0, "too_close_to_tell": 3}, "mean_difference": 0.015, "mean_absolute_difference_as_percent_of_the_mean_size": 4.0, "mean_absolute_difference_in_changes_between_members_as_percent_of_their_mean_size": 4.3}, "PBEsol against r²SCAN": {"on_each_member's_sign": {"agree": 10, "disagree": 0}, "on_each_pair's_order": {"agree": 41, "disagree": 0, "too_close_to_tell": 4}, "mean_difference": -0.022, "mean_absolute_difference_as_percent_of_the_mean_size": 9.7, "mean_absolute_difference_in_changes_between_members_as_percent_of_their_mean_size": 9.3}}}, {"quantity": "the P 2p shift of any P that is bonded to H, or else of the defect's own P, or else of the one whose bonds it changes most, or if our count of bonds finds none, of the one within 5.5 Å that has the largest initial-state shift, against its own site in the perfect crystal (or, if it's on none, the mean of the sites), in eV", "methods_and_checks": ["Each is a ΔSCF shift in VASP, with a whole core hole, on r²SCAN's structure in a cell of 216 sites, and is positive for a higher binding energy. A small v is a vacancy. This method missed its lab check: r²SCAN's shifts of hosts' atoms were a mean 56% off those measured for the same bonds at surfaces, at interfaces and in films, mostly too large at charged defects and too small at neutral ones, and its shifts of guests were 89% off. That of Si–H in silicon had the wrong sign, and no metal's line was checked. In our tests on a few gas molecules, the frozen core of this PAW file for P made P 2p shifts about 8% larger than all-electron ΔSCF's in PySCF. With one k-point, atoms that should be alike beside a deep defect in silicon can differ in their places and shifts, and the most shifted of them is the one given. This host's narrow gap probably gives it the same error."], "members": [{"member": "C_P(-1)", "note": "The P is on or near a site of its own, 4.1 Å from the nearest part of the defect, and has 4 In at 2.55 to 2.61 Å. It was chosen for its initial-state shift.", "r²SCAN": -0.3, "HSE06": -0.3, "PBEsol": -0.28}, {"member": "Cl_P(+2)", "note": "The P is on or near a site of its own, 4.2 Å from the nearest part of the defect, and has 4 In at 2.51 to 2.59 Å. It was chosen for its initial-state shift.", "r²SCAN": 0.57, "HSE06": 0.58, "PBEsol": 0.53}, {"member": "Ga_P(+4)", "note": "The P is on or near a site of its own, 2.7 Å from the nearest part of the defect, and has 4 In at 2.55 to 2.72 Å and 1 Ga at 2.70 Å. It was chosen for its initial-state shift.", "r²SCAN": 1.18, "HSE06": 1.21, "PBEsol": 1.1}, {"member": "Ga_P(-2)", "note": "The P is on or near a site of its own, 4.2 Å from the nearest part of the defect, and has 4 In at 2.53 to 2.60 Å. It was chosen for its initial-state shift.", "r²SCAN": -0.58, "HSE06": -0.59, "PBEsol": -0.53}, {"member": "Ge_P(-1)", "note": "The P is on or near a site of its own, 4.2 Å from the nearest part of the defect, and has 4 In at 2.54 to 2.58 Å. It was chosen for its initial-state shift.", "r²SCAN": -0.29, "HSE06": -0.3, "PBEsol": -0.27}, {"member": "N_P(0)", "note": "The P is on or near a site of its own, 4.1 Å from the nearest part of the defect, and has 4 In at 2.55 to 2.59 Å. It was chosen for its initial-state shift.", "r²SCAN": -0.01, "HSE06": -0.01, "PBEsol": -0.01}, {"member": "O_P(+1)", "note": "The P is on or near a site of its own, 4.1 Å from the nearest part of the defect, and has 4 In at 2.56 to 2.59 Å. It was chosen for its initial-state shift.", "r²SCAN": 0.26, "HSE06": 0.27, "PBEsol": 0.24}, {"member": "S_P(+1)", "note": "The P is on or near a site of its own, 4.2 Å from the nearest part of the defect, and has 4 In at 2.54 to 2.58 Å. It was chosen for its initial-state shift.", "r²SCAN": 0.29, "HSE06": 0.29, "PBEsol": 0.27}, {"member": "Se_P(+1)", "note": "The P is on or near a site of its own, 4.2 Å from the nearest part of the defect, and has 4 In at 2.53 to 2.57 Å. It was chosen for its initial-state shift.", "r²SCAN": 0.28, "HSE06": 0.29, "PBEsol": 0.27}, {"member": "Si_P(-1)", "note": "The P is on or near a site of its own, 4.2 Å from the nearest part of the defect, and has 4 In at 2.54 to 2.58 Å. It was chosen for its initial-state shift.", "r²SCAN": -0.29, "HSE06": -0.3, "PBEsol": -0.27}], "agreement": {"margin": 0.1, "all methods": {"on_each_member's_sign": {"agree": 9, "disagree": 0, "too_close_to_tell": 1}, "on_each_pair's_order": {"agree": 39, "disagree": 0, "too_close_to_tell": 6}}, "HSE06 against r²SCAN": {"on_each_member's_sign": {"agree": 9, "disagree": 0, "too_close_to_tell": 1}, "on_each_pair's_order": {"agree": 39, "disagree": 0, "too_close_to_tell": 6}, "mean_difference": 0.003, "mean_absolute_difference_as_percent_of_the_mean_size": 2.2, "mean_absolute_difference_in_changes_between_members_as_percent_of_their_mean_size": 2.3}, "PBEsol against r²SCAN": {"on_each_member's_sign": {"agree": 9, "disagree": 0, "too_close_to_tell": 1}, "on_each_pair's_order": {"agree": 39, "disagree": 0, "too_close_to_tell": 6}, "mean_difference": -0.006, "mean_absolute_difference_as_percent_of_the_mean_size": 6.9, "mean_absolute_difference_in_changes_between_members_as_percent_of_their_mean_size": 7.2}}}]}